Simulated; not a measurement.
{"series": "Ag at the Σ5 (210)[001] symmetric tilt boundary of fcc metals", "what_changes": "the host", "about": "These values are gathered from the members' own records, and the series may have further members that aren't given here. A pair of members is compared in the methods that have both. The methods disagree on it if two put it in opposite orders, each by more than any stated margin, and it's otherwise too close to tell if one is within that margin. Signs are counted likewise. A percentage is null where the mean size is within the margin. Agreement between methods doesn't show that they're right.", "quantities": [{"quantity": "segregation energy, in eV: the guest's lowest form at the boundary less its lowest in the bulk, so negative where it's bound", "methods_and_checks": ["r²SCAN relaxations, from a learned potential's search, with the other methods as single points on those structures, scaled to their own lattices. They're at 0 K, with one guest in a small periodic cell. In our tests on 14 cases in metals, twice the area moved the lowest segregation energy by 0.04 eV on average (6% of the mean size, and at most 0.20 eV), and the change in the work of separation by 0.05 eV on average (5% of the mean size, and at most 0.39 eV). Harder searches on other potentials found a form over 0.05 eV lower, in the bulk or at the boundary, in none of 40 random cases, and on the faces in 1 of 40. This sort missed its lab check, of segregation energies in metals. Differences between guests' enthalpies in one metal were off by 0.43 eV, or 139% of their measured size. The median of three of our higher-energy boundaries stood for a polycrystal. Ours is the lowest site's energy at 0 K, while a measurement is made hot, and averages over many sites."], "members": [{"member": "Cu", "r²SCAN": -0.59, "PBEsol": -0.57, "RPBE": -0.49}, {"member": "Rh", "r²SCAN": -0.81, "PBEsol": -0.79, "RPBE": -0.78}, {"member": "Ir", "r²SCAN": -1.04, "PBEsol": -0.98, "RPBE": -1.02}], "agreement": {"margin": 0.05, "all methods": {"on_each_member's_sign": {"agree": 3, "disagree": 0}, "on_each_pair's_order": {"agree": 3, "disagree": 0}}, "PBEsol against r²SCAN": {"on_each_member's_sign": {"agree": 3, "disagree": 0}, "on_each_pair's_order": {"agree": 3, "disagree": 0}, "mean_difference": 0.0333, "mean_absolute_difference_as_percent_of_the_mean_size": 4.1, "mean_absolute_difference_in_changes_between_members_as_percent_of_their_mean_size": 8.9}, "RPBE against r²SCAN": {"on_each_member's_sign": {"agree": 3, "disagree": 0}, "on_each_pair's_order": {"agree": 3, "disagree": 0}, "mean_difference": 0.05, "mean_absolute_difference_as_percent_of_the_mean_size": 6.1, "mean_absolute_difference_in_changes_between_members_as_percent_of_their_mean_size": 17.8}}}, {"quantity": "change in the ideal work of separation, in eV for each guest, when the boundary is parted into two free faces, with the guest in its lowest form on or just under either face", "methods_and_checks": ["r²SCAN relaxations, from a learned potential's search, with the other methods as single points on those structures, scaled to their own lattices. They're at 0 K, with one guest in a small periodic cell. In our tests on 14 cases in metals, twice the area moved the lowest segregation energy by 0.04 eV on average (6% of the mean size, and at most 0.20 eV), and the change in the work of separation by 0.05 eV on average (5% of the mean size, and at most 0.39 eV). Harder searches on other potentials found a form over 0.05 eV lower, in the bulk or at the boundary, in none of 40 random cases, and on the faces in 1 of 40. This sort passed its lab check, of the sign of a guest's effect on cohesion in metals. Most of those measurements are loose, and the size of the change is unchecked."], "members": [{"member": "Cu", "r²SCAN": -0.26, "PBEsol": -0.21, "RPBE": -0.26}, {"member": "Rh", "note": "In r²SCAN, on the faces, the cell without the guest is magnetic, which may be an artefact.", "r²SCAN": -0.88, "PBEsol": -0.94, "RPBE": -0.89}, {"member": "Ir", "note": "So its faces are metastable, and the value of a guest that disturbs them is unsure by up to about 0.5 eV.", "r²SCAN": -1.39, "PBEsol": -1.43, "RPBE": -1.37}], "agreement": {"margin": 0.05, "all methods": {"on_each_member's_sign": {"agree": 3, "disagree": 0}, "on_each_pair's_order": {"agree": 3, "disagree": 0}}, "PBEsol against r²SCAN": {"on_each_member's_sign": {"agree": 3, "disagree": 0}, "on_each_pair's_order": {"agree": 3, "disagree": 0}, "mean_difference": -0.0167, "mean_absolute_difference_as_percent_of_the_mean_size": 5.9, "mean_absolute_difference_in_changes_between_members_as_percent_of_their_mean_size": 9.7}, "RPBE against r²SCAN": {"on_each_member's_sign": {"agree": 3, "disagree": 0}, "on_each_pair's_order": {"agree": 3, "disagree": 0}, "mean_difference": 0.00333, "mean_absolute_difference_as_percent_of_the_mean_size": 1.2, "mean_absolute_difference_in_changes_between_members_as_percent_of_their_mean_size": 2.7}}}]}